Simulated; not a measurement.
{"material": "P-6m2 WC(10-11) on P-3m1 CaCd₂As₂(0001)", "family": "metals on semiconductors and insulators", "design": {"substrate": "CaCd2As2", "film": "WC", "fit": 1}, "method": "One abrupt interface between two stoichiometric slabs in vacuum, at 0 K, with the film strained to the substrate. Indices are on the axes of each space group's standard setting. Each crystal was relaxed beforehand in r²SCAN+rVV10 in VASP. The learned potential PET-MAD ranked its faces and endings, and with D3 chose the arrangement, and but for magnetic metals and some other magnets set the film's thinning and inner displacements and each slab's far face, which DFT holds as they are. r²SCAN+rVV10 in our DFT code (PAW, 480 eV, dipole correction) relaxed up to 6 Å on each side of the interface, and the same atoms of each slab alone, for up to three pairs of endings. The values are those of the pair with the highest work of separation less the cost of its two cuts, which is the potential's less what the bare slabs gain in DFT. Band edges are those of the unstrained bulk crystals in HSE06, plus any spin–orbit shift from r²SCAN in VASP, lined up by the atoms' potentials in each slab's middle, and followed to the interface along any field there.", "check_against_measurements": {"summary": "The barriers were compared with published measurements on 249 pairs, whatever face was measured and with a pair's two barriers related by its measured gap, and were 0.45 eV off for electrons and 0.53 for holes (root mean square), with the largest misses on wide gaps. Their differences between two substrates under one metal beat predicting none, though for electrons only narrowly without the gaps of over 5 eV, but those between two metals on one substrate didn't: they were 0.44 eV off against 0.38, though 70% of those measured at 0.2 eV or more had the right sign. The works were compared with those of 62 pairs, mostly from liquid drops on ceramics or glass and then raised by 28% (the median by which the solid metals' calculated surface energies exceed their liquids' measured surface tensions), and were 0.76 J/m² too high on average, most of all on nitrides, SiC and diamond, and their differences were worse than predicting none (1.04 against 0.54 J/m²). The dipole is unchecked. Where two metals' barriers were calculated to differ by 0.65 eV or more, the measured difference was typically a third of that, so a ranking of metals is the calculation's, and may not hold in real contacts. The 25 electron barriers that were calculated at 0.6 eV or less, with 1.5 eV or more for holes, were 0.5 eV too low on average. About a fifth of the library was added after this comparison: most of its magnets, ordered alloys and semimetals, every crystal of over 24 atoms, and those with Pr, Nd or a noble gas. Eleven electron barriers with those metals, seven of them Cr's, were then 0.77 eV off, or 0.43 without Cr on BN, which was 2.2 eV too low. Three more were stopped unfinished.", "properties": {"electron barrier": {"bar": "missed, with an error in a change of substrate of 0.63 eV, against a bar of 0.40 and 1.31 for predicting no change", "least_change_taken_as_resolved": "0.65 eV"}, "hole barrier": {"bar": "missed, with an error in a change of substrate of 0.80 eV, against a bar of 0.40 and 1.71 for predicting no change", "least_change_taken_as_resolved": "0.8 eV"}}, "failed": {"a barrier's change between two metals on one substrate": "an error of 0.44 eV, against a bar of 0.40 and 0.38 for predicting no change", "work of separation": "an error in a change of 1.04 J/m², against a bar of 0.45 and 0.54 for predicting no change"}}, "known_limit": "Against measurements of liquid metals on crystals with a gap, this method's works of separation did worse than predicting no change. They are those of ideal, clean faces, and can be many times the measured ones, above all on diamond, SiC and nitrides.", "warnings": ["Nothing tests how far the two crystals would react in time, or whether this interface could be grown. Other faces, endings or oxygen contents can give very different values."], "substrate": {"formula": "CaCd2As2", "space_group": "P-3m1", "lattice_lengths_A": [4.398, 4.398, 7.155], "face": "(0001)", "cells_in_the_ending": 1, "outer_planes_before_relaxing": "Cd, As at 0.9 Å, Ca at 2.6 Å", "on_the_relaxed_bare_face": "each element's outermost atom lies at a depth of 0.0 Å for Cd, 0.6 Å for As and 2.4 Å for Ca", "hse06_gap_eV": 0.91, "r2scan_rvv10_gap_without_spin_orbit_coupling_eV": 0.77, "spin_orbit_coupling_included": true, "bare_ionisation_energy_eV": 4.22, "bare_electron_affinity_eV": 3.32}, "film": {"formula": "WC", "space_group": "P-6m2", "lattice_lengths_A": [2.905, 2.905, 2.833], "face": "(10-11)", "cells_in_the_ending": 1, "outer_planes_before_relaxing": "W, C at 0.3 Å, W at 1.9 Å, C at 2.2 Å", "on_the_relaxed_bare_face": "each element's outermost atom lies at a depth of 0.0 Å for W and 0.2 Å for C", "note": "The lattice lengths are the unstrained crystal's, and the bare levels the strained film's.", "bare_work_function_eV": 4.23}, "fit": "6 cells of WC(10-11) on 4 of CaCd₂As₂(0001), with [10-1-2] along [1-100], in 67.0 Å² and 164 atoms; the film is strained by +0.9% and +0.5% in the plane and −0.3% along its normal", "values": {"electron_barrier_eV": 0.23, "hole_barrier_eV": 0.68, "work_of_separation_J_per_m2": 2.31, "shortest_distance_across_A": 2.55, "interface_dipole_eV": 0.68}, "standard_errors": {}, "definitions": {"electron_barrier_eV": "The substrate's conduction edge less the Fermi level.", "hole_barrier_eV": "The Fermi level less the substrate's valence edge.", "work_of_separation_J_per_m2": "The energy to part the interface into two relaxed slabs, with the film still strained.", "shortest_distance_across_A": "The shortest distance between an atom of the substrate and one of the film.", "interface_dipole_eV": "How far joining raises the film's levels against the substrate's, from where a common vacuum level puts them."}, "search": ["the learned potential PET-MAD, with D3's dispersion, relaxed 32 placings, and has a work of separation of 2.25 J/m² for this one", "CaCd₂As₂ ends, before relaxing and in one cell of its face, in Cd, As at 0.9 Å, Ca at 2.6 Å", "WC ends, before relaxing and in one cell of its face, in W, C at 0.3 Å, W at 1.9 Å, C at 2.2 Å"], "other_endings": [], "bonding": "shortest distance across 2.55 Å (C–Cd, the film's atom first); contacts within 1.17 times their covalent radii and 0.7 Å of both atoms' shortest: C–Cd 3.0 per nm² at 2.55 Å, W–As 9.0 per nm² at 2.74–3.10 Å, W–Cd 17.9 per nm² at 2.79–3.22 Å", "structure": {"cell_A": [[0.0, 7.617, 0.0], [-8.795, 0.0, 0.0], [0.0, 0.0, 53.76]], "symbols": "Cd As Ca As Cd Cd As Ca As Cd Cd As Ca As Cd Cd As Ca As Cd Cd As Ca As Cd Cd As Ca As Cd Cd As Ca As Cd Cd As Ca As Cd Cd As Ca As Cd Cd As Ca As Cd Cd As Ca As Cd Cd As Ca As Cd Cd As Ca As Cd Cd As Ca As Cd Cd As Ca As Cd Cd As Ca As Cd C W C W C W C W C W C W C W C W C W C W C W C W C W C W C W C W C W C W C W C W C W C W C W C W C W C W C W C W C W C W C W C W C W C W C W C W C W C W C W C W C W C W", "substrate_atoms": 80, "positions_from_the_learned_potential_A": [[-2.2, 1.27, 6.97], [-4.4, 2.54, 7.54], [-4.4, 0.0, 9.34], [-2.2, 1.27, 11.02], [-4.4, 2.54, 11.94], [-2.2, 1.27, 13.84], [-4.4, 2.54, 14.78], [-4.4, 0.0, 16.47], [-2.2, 1.27, 18.15], [-4.4, 2.54, 19.09], [-2.2, 1.27, 21.0], [-4.4, 2.54, 21.93], [-4.4, 0.0, 23.62], [-2.2, 1.27, 25.31], [-4.4, 2.54, 26.25], [-2.2, 1.27, 28.15], [-4.42, 2.54, 29.12], [-4.47, 0.05, 30.88], [-2.05, 1.24, 32.26], [-3.87, 2.8, 33.21], [-4.4, 5.08, 6.97], [-6.6, 6.35, 7.54], [-6.59, 3.81, 9.34], [-4.4, 5.08, 11.02], [-6.6, 6.35, 11.94], [-4.4, 5.08, 13.84], [-6.6, 6.35, 14.78], [-6.6, 3.81, 16.47], [-4.4, 5.08, 18.15], [-6.6, 6.35, 19.09], [-4.4, 5.08, 21.0], [-6.6, 6.35, 21.93], [-6.6, 3.81, 23.62], [-4.4, 5.08, 25.31], [-6.6, 6.35, 26.25], [-4.4, 5.08, 28.15], [-6.58, 6.35, 29.12], [-6.54, 3.86, 30.88], [-4.68, 5.29, 32.97], [-7.14, 6.61, 33.22], [-6.6, 1.27, 6.97], [-0.0, 2.54, 7.54], [-8.79, 0.0, 9.34], [-6.6, 1.27, 11.02], [0.0, 2.54, 11.94], [-6.6, 1.27, 13.84], [0.0, 2.54, 14.78], [0.0, 0.0, 16.47], [-6.6, 1.27, 18.15], [0.0, 2.54, 19.09], [-6.6, 1.27, 21.0], [0.0, 2.54, 21.93], [0.0, 0.0, 23.62], [-6.6, 1.27, 25.31], [0.0, 2.54, 26.25], [-6.6, 1.27, 28.15], [-8.76, 2.54, 29.07], [-0.03, 7.58, 30.57], [-6.33, 1.47, 32.97], [-0.04, 2.65, 33.25], [-0.0, 5.08, 6.97], [-2.2, 6.35, 7.54], [-2.2, 3.81, 9.34], [-0.0, 5.08, 11.02], [-2.2, 6.35, 11.94], [0.0, 5.08, 13.84], [-2.2, 6.35, 14.78], [-2.2, 3.81, 16.47], [0.0, 5.08, 18.15], [-2.2, 6.35, 19.09], [0.0, 5.08, 21.0], [-2.2, 6.35, 21.93], [-2.2, 3.81, 23.62], [0.0, 5.08, 25.31], [-2.2, 6.35, 26.25], [0.0, 5.08, 28.15], [-2.24, 6.35, 29.07], [-2.17, 3.78, 30.57], [-0.16, 5.05, 32.26], [-2.16, 6.46, 33.25], [-3.3, 1.97, 46.79], [-1.83, 3.51, 46.51], [-3.3, 4.06, 44.96], [-3.3, 1.89, 44.67], [-1.83, 2.4, 43.07], [-3.3, 4.02, 42.77], [-1.83, 4.53, 41.19], [-1.83, 2.34, 40.88], [-3.29, 2.85, 39.31], [-1.83, 4.48, 39.0], [-1.83, 1.19, 37.42], [-3.29, 2.81, 37.11], [-1.84, 3.35, 35.56], [-0.37, 5.0, 35.23], [-4.77, 5.78, 46.79], [-3.3, 7.32, 46.51], [-4.77, 0.26, 44.96], [-4.77, 5.69, 44.67], [-3.3, 6.21, 43.07], [-4.77, 0.21, 42.77], [-3.3, 0.72, 41.19], [-3.3, 6.15, 40.88], [-4.76, 6.66, 39.32], [-3.3, 0.67, 39.0], [-3.3, 4.99, 37.45], [-4.76, 6.62, 37.11], [-3.31, 7.16, 35.57], [-1.84, 1.19, 35.23], [-6.23, 1.97, 46.79], [-4.76, 3.51, 46.51], [-6.23, 4.06, 44.96], [-6.23, 1.89, 44.67], [-4.77, 2.4, 43.07], [-6.23, 4.02, 42.77], [-4.77, 4.53, 41.19], [-4.77, 2.34, 40.88], [-6.23, 2.85, 39.32], [-4.76, 4.48, 39.01], [-4.77, 1.18, 37.45], [-6.24, 2.81, 37.11], [-4.76, 3.29, 35.59], [-3.31, 4.95, 35.3], [-7.7, 5.78, 46.79], [-6.23, 7.32, 46.51], [-7.7, 0.26, 44.96], [-7.7, 5.69, 44.67], [-6.23, 6.21, 43.07], [-7.7, 0.21, 42.77], [-6.23, 0.72, 41.19], [-6.23, 6.15, 40.88], [-7.7, 6.66, 39.31], [-6.23, 0.67, 39.01], [-6.22, 4.98, 37.45], [-7.7, 6.61, 37.11], [-6.24, 7.1, 35.59], [-4.8, 1.12, 35.31], [-0.37, 1.97, 46.79], [-7.69, 3.51, 46.51], [-0.37, 4.06, 44.96], [-0.37, 1.89, 44.67], [-7.7, 2.4, 43.07], [-0.37, 4.02, 42.77], [-7.7, 4.53, 41.19], [-7.7, 2.34, 40.88], [-0.37, 2.86, 39.31], [-7.7, 4.48, 39.0], [-7.7, 1.18, 37.45], [-0.37, 2.83, 37.09], [-7.69, 3.35, 35.57], [-6.2, 4.93, 35.31], [-1.84, 5.78, 46.79], [-0.37, 7.32, 46.51], [-1.83, 0.26, 44.96], [-1.83, 5.69, 44.67], [-0.37, 6.21, 43.07], [-1.83, 0.21, 42.77], [-0.37, 0.72, 41.19], [-0.37, 6.15, 40.88], [-1.83, 6.66, 39.31], [-0.37, 0.67, 39.0], [-0.37, 4.99, 37.42], [-1.83, 6.63, 37.09], [-0.37, 7.16, 35.56], [-7.68, 1.14, 35.3]], "relaxed_positions_A": [[-2.2, 1.27, 6.97], [-4.4, 2.54, 7.54], [-4.4, 0.0, 9.34], [-2.2, 1.27, 11.02], [-4.4, 2.54, 11.94], [-2.2, 1.27, 13.84], [-4.4, 2.54, 14.78], [-4.4, 0.0, 16.47], [-2.2, 1.27, 18.15], [-4.4, 2.54, 19.09], [-2.2, 1.27, 21.0], [-4.4, 2.54, 21.93], [-4.4, 0.0, 23.62], [-2.2, 1.27, 25.31], [-4.4, 2.54, 26.25], [-2.2, 1.27, 28.15], [-4.42, 2.53, 29.1], [-4.47, 0.01, 30.9], [-2.09, 1.21, 32.2], [-3.85, 2.76, 33.31], [-4.4, 5.08, 6.97], [-6.6, 6.35, 7.54], [-6.59, 3.81, 9.34], [-4.4, 5.08, 11.02], [-6.6, 6.35, 11.94], [-4.4, 5.08, 13.84], [-6.6, 6.35, 14.78], [-6.6, 3.81, 16.47], [-4.4, 5.08, 18.15], [-6.6, 6.35, 19.09], [-4.4, 5.08, 21.0], [-6.6, 6.35, 21.93], [-6.6, 3.81, 23.62], [-4.4, 5.08, 25.31], [-6.6, 6.35, 26.25], [-4.4, 5.08, 28.15], [-6.58, 6.34, 29.1], [-6.52, 3.82, 30.9], [-4.61, 5.26, 32.96], [-7.15, 6.57, 33.31], [-6.6, 1.27, 6.97], [-0.0, 2.54, 7.54], [-8.79, 0.0, 9.34], [-6.6, 1.27, 11.02], [0.0, 2.54, 11.94], [-6.6, 1.27, 13.84], [0.0, 2.54, 14.78], [0.0, 0.0, 16.47], [-6.6, 1.27, 18.15], [0.0, 2.54, 19.09], [-6.6, 1.27, 21.0], [0.0, 2.54, 21.93], [0.0, 0.0, 23.62], [-6.6, 1.27, 25.31], [0.0, 2.54, 26.25], [-6.6, 1.27, 28.15], [-8.77, 2.54, 29.06], [-0.0, 7.58, 30.61], [-6.39, 1.45, 32.96], [-0.15, 2.67, 33.33], [-0.0, 5.08, 6.97], [-2.2, 6.35, 7.54], [-2.2, 3.81, 9.34], [-0.0, 5.08, 11.02], [-2.2, 6.35, 11.94], [0.0, 5.08, 13.84], [-2.2, 6.35, 14.78], [-2.2, 3.81, 16.47], [0.0, 5.08, 18.15], [-2.2, 6.35, 19.09], [0.0, 5.08, 21.0], [-2.2, 6.35, 21.93], [-2.2, 3.81, 23.62], [0.0, 5.08, 25.31], [-2.2, 6.35, 26.25], [0.0, 5.08, 28.15], [-2.23, 6.35, 29.06], [-2.2, 3.77, 30.61], [-0.12, 5.02, 32.19], [-2.05, 6.48, 33.33], [-3.3, 2.01, 46.81], [-1.83, 3.55, 46.52], [-3.3, 4.1, 44.98], [-3.3, 1.92, 44.68], [-1.83, 2.44, 43.09], [-3.3, 4.05, 42.78], [-1.83, 4.57, 41.21], [-1.83, 2.38, 40.9], [-3.3, 2.89, 39.33], [-1.83, 4.51, 39.03], [-1.83, 1.21, 37.44], [-3.29, 2.83, 37.14], [-1.84, 3.38, 35.59], [-0.36, 5.0, 35.28], [-4.77, 5.82, 46.81], [-3.3, 7.36, 46.52], [-4.77, 0.29, 44.98], [-4.77, 5.73, 44.68], [-3.3, 6.25, 43.09], [-4.76, 0.25, 42.78], [-3.3, 0.76, 41.21], [-3.3, 6.19, 40.9], [-4.76, 6.7, 39.34], [-3.29, 0.7, 39.03], [-3.3, 5.01, 37.46], [-4.76, 6.64, 37.15], [-3.3, 7.18, 35.62], [-1.84, 1.19, 35.28], [-6.23, 2.01, 46.81], [-4.76, 3.55, 46.52], [-6.23, 4.1, 44.98], [-6.23, 1.92, 44.68], [-4.77, 2.44, 43.09], [-6.23, 4.05, 42.78], [-4.76, 4.57, 41.21], [-4.76, 2.38, 40.9], [-6.23, 2.89, 39.34], [-4.76, 4.51, 39.03], [-4.77, 1.2, 37.46], [-6.23, 2.83, 37.15], [-4.76, 3.29, 35.64], [-3.29, 4.95, 35.34], [-7.7, 5.82, 46.81], [-6.23, 7.36, 46.52], [-7.7, 0.29, 44.98], [-7.7, 5.73, 44.68], [-6.23, 6.25, 43.09], [-7.7, 0.25, 42.78], [-6.23, 0.76, 41.21], [-6.23, 6.19, 40.9], [-7.7, 6.7, 39.33], [-6.23, 0.7, 39.03], [-6.22, 5.0, 37.46], [-7.7, 6.64, 37.14], [-6.23, 7.1, 35.64], [-4.77, 1.1, 35.35], [-0.37, 2.01, 46.81], [-7.69, 3.55, 46.52], [-0.37, 4.1, 44.98], [-0.37, 1.92, 44.68], [-7.7, 2.44, 43.09], [-0.37, 4.05, 42.78], [-7.7, 4.57, 41.21], [-7.7, 2.38, 40.9], [-0.37, 2.89, 39.33], [-7.7, 4.51, 39.03], [-7.7, 1.2, 37.46], [-0.37, 2.85, 37.13], [-7.7, 3.37, 35.62], [-6.22, 4.91, 35.35], [-1.84, 5.82, 46.81], [-0.37, 7.36, 46.52], [-1.83, 0.29, 44.98], [-1.83, 5.73, 44.68], [-0.37, 6.25, 43.09], [-1.83, 0.25, 42.78], [-0.37, 0.76, 41.21], [-0.37, 6.19, 40.9], [-1.83, 6.7, 39.33], [-0.37, 0.7, 39.03], [-0.37, 5.02, 37.44], [-1.83, 6.66, 37.13], [-0.36, 7.19, 35.59], [-7.7, 1.14, 35.34]], "largest_force_eV_per_A": 0.057}, "run_times": ["structure search with the learned potential PET-MAD and D3 (164 atoms): 142 s on 16 vCPUs (Intel Xeon).", "r²SCAN+rVV10 potentials and edges of a bulk crystal in our DFT code (5 atoms): 4 s on 16 vCPUs (AMD EPYC).", "HSE06 band edges of a bulk crystal in our DFT code (5 atoms): 9 s on 16 vCPUs (AMD EPYC).", "r²SCAN+rVV10 relaxation of a slab in our DFT code, 3 runs (80 to 164 atoms): 40 to 457 s each on 16 vCPUs (AMD EPYC).", "r²SCAN+rVV10 single point of a slab in our DFT code, 3 runs (80 to 164 atoms): 71 to 637 s each on 16 vCPUs (AMD EPYC, Intel Xeon)."]}